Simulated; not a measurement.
{"series": "The 180° wall on (11-20), the armchair inversion boundary, in bulk ZnS that is strained across its polar axis", "what_changes": "the biaxial strain", "about": "These values are gathered from the members' own records, and the series may have further members that aren't given here. A pair of members is compared in the methods that have both. The methods disagree on it if two put it in opposite orders, each by more than any stated margin, and it's otherwise too close to tell if one is within that margin. Signs are counted likewise. A percentage is null where the mean size is within the margin. Agreement between methods doesn't show that they're right.", "quantities": [{"quantity": "the wall's energy, in mJ/m²", "methods_and_checks": ["Plane-wave PAW DFT at 0 K in the DFT code. r²SCAN+rVV10, r²SCAN and PBEsol each have their own structures, and the LDA and HSE06 are single points on the first's, scaled to their own lattices. No directly measured wall energy was found to check these against."], "members": [{"member": "−4%", "r²SCAN+rVV10": 272.3, "r²SCAN": 246.9, "PBEsol": 246.2, "LDA": 280.2, "HSE06": 219.7}, {"member": "−2%", "r²SCAN+rVV10": 235.9, "r²SCAN": 213.8, "PBEsol": 214.5, "LDA": 245.0, "HSE06": 190.5}, {"member": "0%", "r²SCAN+rVV10": 200.7, "r²SCAN": 181.8, "PBEsol": 182.9, "LDA": 209.7, "HSE06": 162.1}, {"member": "+2%", "r²SCAN+rVV10": 168.2, "r²SCAN": 152.2, "PBEsol": 153.1, "LDA": 176.4, "HSE06": 135.6}, {"member": "+4%", "r²SCAN+rVV10": 139.4, "r²SCAN": 126.1, "PBEsol": 126.4, "LDA": 146.2, "HSE06": 112.2}], "agreement": {"margin": 2.0, "all methods": {"on_each_member's_sign": {"agree": 5, "disagree": 0}, "on_each_pair's_order": {"agree": 10, "disagree": 0}}, "r²SCAN against r²SCAN+rVV10": {"on_each_member's_sign": {"agree": 5, "disagree": 0}, "on_each_pair's_order": {"agree": 10, "disagree": 0}, "mean_difference": -19.1, "mean_absolute_difference_as_percent_of_the_mean_size": 9.4, "mean_absolute_difference_in_changes_between_members_as_percent_of_their_mean_size": 9.1}, "PBEsol against r²SCAN+rVV10": {"on_each_member's_sign": {"agree": 5, "disagree": 0}, "on_each_pair's_order": {"agree": 10, "disagree": 0}, "mean_difference": -18.7, "mean_absolute_difference_as_percent_of_the_mean_size": 9.2, "mean_absolute_difference_in_changes_between_members_as_percent_of_their_mean_size": 9.7}, "LDA against r²SCAN+rVV10": {"on_each_member's_sign": {"agree": 5, "disagree": 0}, "on_each_pair's_order": {"agree": 10, "disagree": 0}, "mean_difference": 8.2, "mean_absolute_difference_as_percent_of_the_mean_size": 4.0, "mean_absolute_difference_in_changes_between_members_as_percent_of_their_mean_size": 1.7}, "HSE06 against r²SCAN+rVV10": {"on_each_member's_sign": {"agree": 5, "disagree": 0}, "on_each_pair's_order": {"agree": 10, "disagree": 0}, "mean_difference": -39.3, "mean_absolute_difference_as_percent_of_the_mean_size": 19.3, "mean_absolute_difference_in_changes_between_members_as_percent_of_their_mean_size": 19.1}}}, {"quantity": "the barrier to one step of the whole wall, in mJ/m²", "methods_and_checks": ["Plane-wave PAW DFT at 0 K in the DFT code. r²SCAN+rVV10, r²SCAN and PBEsol each have their own structures, and the LDA and HSE06 are single points on the first's, scaled to their own lattices. These barriers are for a periodic cell, and none has been checked against a measurement. In AlN eight defects' effects on one changed by 100% of their mean size, on average, in a cell of twice the area."], "members": [{"member": "−4%", "r²SCAN+rVV10": 182.3, "r²SCAN": 177.5, "PBEsol": 188.7, "LDA": 205.0, "HSE06": 172.6}, {"member": "−2%", "r²SCAN+rVV10": 155.0, "r²SCAN": 151.7, "PBEsol": 160.4, "LDA": 174.5, "HSE06": 147.7}, {"member": "0%", "r²SCAN+rVV10": 134.1, "r²SCAN": 132.0, "PBEsol": 138.5, "LDA": 150.2, "HSE06": 128.2}, {"member": "+2%", "r²SCAN+rVV10": 118.1, "r²SCAN": 117.1, "PBEsol": 121.4, "LDA": 131.1, "HSE06": 114.2}, {"member": "+4%", "r²SCAN+rVV10": 105.8, "r²SCAN": 106.2, "PBEsol": 108.3, "LDA": 116.1, "HSE06": 104.0}], "agreement": {"margin": 2.0, "all methods": {"on_each_member's_sign": {"agree": 5, "disagree": 0}, "on_each_pair's_order": {"agree": 10, "disagree": 0}}, "r²SCAN against r²SCAN+rVV10": {"on_each_member's_sign": {"agree": 5, "disagree": 0}, "on_each_pair's_order": {"agree": 10, "disagree": 0}, "mean_difference": -2.16, "mean_absolute_difference_as_percent_of_the_mean_size": 1.7, "mean_absolute_difference_in_changes_between_members_as_percent_of_their_mean_size": 6.7}, "PBEsol against r²SCAN+rVV10": {"on_each_member's_sign": {"agree": 5, "disagree": 0}, "on_each_pair's_order": {"agree": 10, "disagree": 0}, "mean_difference": 4.4, "mean_absolute_difference_as_percent_of_the_mean_size": 3.2, "mean_absolute_difference_in_changes_between_members_as_percent_of_their_mean_size": 5.2}, "LDA against r²SCAN+rVV10": {"on_each_member's_sign": {"agree": 5, "disagree": 0}, "on_each_pair's_order": {"agree": 10, "disagree": 0}, "mean_difference": 16.3, "mean_absolute_difference_as_percent_of_the_mean_size": 11.7, "mean_absolute_difference_in_changes_between_members_as_percent_of_their_mean_size": 16.5}, "HSE06 against r²SCAN+rVV10": {"on_each_member's_sign": {"agree": 5, "disagree": 0}, "on_each_pair's_order": {"agree": 10, "disagree": 0}, "mean_difference": -5.72, "mean_absolute_difference_as_percent_of_the_mean_size": 4.1, "mean_absolute_difference_in_changes_between_members_as_percent_of_their_mean_size": 10.1}}}]}